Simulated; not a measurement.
{"material": "Cmcm ScSi(111) on 4H SiC(11-20)", "family": "metals on semiconductors and insulators", "design": {"substrate": "SiC 4H", "film": "ScSi", "fit": 1}, "method": "One abrupt interface between two stoichiometric slabs in vacuum, at 0 K, with the film strained to the substrate. Indices are on the axes of each space group's standard setting. Each crystal was relaxed beforehand in r²SCAN+rVV10 in VASP. The learned potential PET-MAD ranked its faces and endings, and with D3 chose the arrangement, and but for magnetic metals and some other magnets set the film's thinning and inner displacements and each slab's far face, which DFT holds as they are. r²SCAN+rVV10 in our DFT code (PAW, 480 eV, dipole correction) relaxed up to 6 Å on each side of the interface, and the same atoms of each slab alone, for up to three pairs of endings. The values are those of the pair with the highest work of separation less the cost of its two cuts, which is the potential's less what the bare slabs gain in DFT. Band edges are those of the unstrained bulk crystals in HSE06, plus any spin–orbit shift from r²SCAN in VASP, lined up by the atoms' potentials in each slab's middle, and followed to the interface along any field there.", "check_against_measurements": {"summary": "The barriers were compared with published measurements on 249 pairs, whatever face was measured and with a pair's two barriers related by its measured gap, and were 0.45 eV off for electrons and 0.53 for holes (root mean square), with the largest misses on wide gaps. Their differences between two substrates under one metal beat predicting none, though for electrons only narrowly without the gaps of over 5 eV, but those between two metals on one substrate didn't: they were 0.44 eV off against 0.38, though 70% of those measured at 0.2 eV or more had the right sign. The works were compared with those of 62 pairs, mostly from liquid drops on ceramics or glass and then raised by 28% (the median by which the solid metals' calculated surface energies exceed their liquids' measured surface tensions), and were 0.76 J/m² too high on average, most of all on nitrides, SiC and diamond, and their differences were worse than predicting none (1.04 against 0.54 J/m²). The dipole is unchecked. Where two metals' barriers were calculated to differ by 0.65 eV or more, the measured difference was typically a third of that, so a ranking of metals is the calculation's, and may not hold in real contacts. The 25 electron barriers that were calculated at 0.6 eV or less, with 1.5 eV or more for holes, were 0.5 eV too low on average. About a fifth of the library was added after this comparison: most of its magnets, ordered alloys and semimetals, every crystal of over 24 atoms, and those with Pr, Nd or a noble gas. Eleven electron barriers with those metals, seven of them Cr's, were then 0.77 eV off, or 0.43 without Cr on BN, which was 2.2 eV too low. Three more were stopped unfinished.", "properties": {"electron barrier": {"bar": "missed, with an error in a change of substrate of 0.63 eV, against a bar of 0.40 and 1.31 for predicting no change", "least_change_taken_as_resolved": "0.65 eV"}, "hole barrier": {"bar": "missed, with an error in a change of substrate of 0.80 eV, against a bar of 0.40 and 1.71 for predicting no change", "least_change_taken_as_resolved": "0.8 eV"}}, "failed": {"a barrier's change between two metals on one substrate": "an error of 0.44 eV, against a bar of 0.40 and 0.38 for predicting no change", "work of separation": "an error in a change of 1.04 J/m², against a bar of 0.45 and 0.54 for predicting no change"}}, "known_limit": "Against measurements of liquid metals on crystals with a gap, this method's works of separation did worse than predicting no change. They are those of ideal, clean faces, and can be many times the measured ones, above all on diamond, SiC and nitrides.", "warnings": ["Nothing tests how far the two crystals would react in time, or whether this interface could be grown. Other faces, endings or oxygen contents can give very different values."], "substrate": {"formula": "SiC", "space_group": "P6_3mc (4H)", "lattice_lengths_A": [3.074, 3.074, 10.063], "face": "(11-20)", "cells_in_the_ending": 1, "outer_planes_before_relaxing": "Si₄C₄, Si₄C₄ at 1.5 Å", "on_the_relaxed_bare_face": "each element's outermost atom lies at a depth of 0.0 Å for C and 0.2 Å for Si", "hse06_gap_eV": 3.14, "r2scan_rvv10_gap_without_spin_orbit_coupling_eV": 2.57, "spin_orbit_coupling_included": false, "bare_ionisation_energy_eV": 6.57, "bare_electron_affinity_eV": 3.43}, "film": {"formula": "ScSi", "space_group": "Cmcm", "lattice_lengths_A": [3.986, 9.885, 3.663], "face": "(111)", "cells_in_the_ending": 1, "outer_planes_before_relaxing": "ScSi, ScSi at 0.8 Å, ScSi at 2.7 Å", "on_the_relaxed_bare_face": "each element's outermost atom lies at a depth of 0.0 Å for Si and 0.3 Å for Sc", "note": "The lattice lengths are the unstrained crystal's, and the bare levels the strained film's.", "bare_work_function_eV": 4.13}, "fit": "4 cells of ScSi(111) on 2 of SiC(11-20), with [10-1] along [1-100], in 107.2 Å² and 272 atoms; the film is strained by −0.6% and −2.8% in the plane and +0.5% along its normal", "values": {"electron_barrier_eV": 1.69, "hole_barrier_eV": 1.46, "work_of_separation_J_per_m2": 2.44, "shortest_distance_across_A": 1.94, "interface_dipole_eV": -0.99}, "standard_errors": {}, "definitions": {"electron_barrier_eV": "The substrate's conduction edge less the Fermi level.", "hole_barrier_eV": "The Fermi level less the substrate's valence edge.", "work_of_separation_J_per_m2": "The energy to part the interface into two relaxed slabs, with the film still strained.", "shortest_distance_across_A": "The shortest distance between an atom of the substrate and one of the film.", "interface_dipole_eV": "How far joining raises the film's levels against the substrate's, from where a common vacuum level puts them."}, "search": ["the learned potential PET-MAD, with D3's dispersion, relaxed 32 placings, and has a work of separation of 2.55 J/m² for this one", "SiC ends, before relaxing and in one cell of its face, in Si₄C₄, Si₄C₄ at 1.5 Å", "ScSi ends, before relaxing and in one cell of its face, in ScSi, ScSi at 0.8 Å, ScSi at 2.7 Å"], "other_endings": [], "bonding": "shortest distance across 1.94 Å (Si–C, the film's atom first); contacts within 1.17 times their covalent radii and 0.7 Å of both atoms' shortest: Si–C 1.9 per nm² at 1.94–1.96 Å, Sc–C 8.4 per nm² at 2.27–2.77 Å, Si–Si 1.9 per nm² at 2.30–2.33 Å, Sc–Si 13.1 per nm² at 2.61–3.28 Å", "structure": {"cell_A": [[5.324, 0.0, 0.0], [0.0, 20.126, 0.0], [0.0, 0.0, 43.2]], "symbols": "Si Si Si Si C C C C Si Si Si Si C C C C Si Si Si Si C C C C Si Si Si Si C C C C Si Si Si Si C C C C Si Si Si Si C C C C Si Si Si Si C C C C Si Si Si Si C C C C Si Si Si Si C C C C Si Si Si Si C C C C Si Si Si Si C C C C Si Si Si Si C C C C Si Si Si Si C C C C Si Si Si Si C C C C Si Si Si Si C C C C Si Si Si Si C C C C Si Si Si Si C C C C Si Si Si Si C C C C Si Si Si Si C C C C Si Si Si Si C C C C Si Si Si Si C C C C Si Si Si Si C C C C Si Si Si Si C C C C Si Si Si Si C C C C Si Sc Sc Si Si Sc Sc Si Si Sc Sc Si Si Sc Sc Si Si Sc Sc Si Si Sc Sc Si Si Sc Sc Si Si Sc Sc Si Si Sc Sc Si Si Sc Sc Si Si Sc Sc Si Si Sc Sc Si Si Sc Sc Si Si Sc Sc Si Si Sc Sc Si Si Sc Sc Si Si Sc Sc Si Si Sc Sc Si Si Sc Sc Si Si Sc Sc Si", "substrate_atoms": 192, "positions_from_the_learned_potential_A": [[2.85, 10.19, 6.81], [2.47, 5.15, 6.81], [1.08, 2.62, 6.83], [4.24, 7.65, 6.84], [2.64, 1.85, 6.56], [2.68, 6.88, 6.57], [0.9, 4.35, 6.65], [4.42, 9.38, 6.65], [0.02, 10.05, 8.08], [5.3, 5.02, 8.08], [3.54, 2.51, 8.06], [1.78, 7.54, 8.06], [5.3, 1.87, 8.1], [0.02, 6.9, 8.1], [3.55, 4.39, 8.1], [1.77, 9.42, 8.1], [2.67, 10.06, 9.67], [2.65, 5.03, 9.67], [0.88, 2.52, 9.67], [4.44, 7.55, 9.67], [2.66, 1.89, 9.64], [2.66, 6.92, 9.64], [0.87, 4.41, 9.65], [4.45, 9.44, 9.66], [0.0, 10.06, 11.19], [5.32, 5.03, 11.19], [3.55, 2.51, 11.19], [1.78, 7.54, 11.19], [5.32, 1.88, 11.19], [0.0, 6.91, 11.19], [3.55, 4.41, 11.19], [1.78, 9.44, 11.19], [2.66, 10.06, 12.73], [2.66, 5.03, 12.73], [0.89, 2.52, 12.73], [4.44, 7.55, 12.73], [2.66, 1.88, 12.73], [2.66, 6.92, 12.73], [0.89, 4.41, 12.73], [4.44, 9.44, 12.73], [0.0, 10.06, 14.26], [0.0, 5.03, 14.26], [3.55, 2.52, 14.26], [1.77, 7.55, 14.26], [0.0, 1.88, 14.26], [0.0, 6.92, 14.26], [3.55, 4.41, 14.26], [1.77, 9.44, 14.26], [2.66, 10.06, 15.8], [2.66, 5.03, 15.8], [0.89, 2.52, 15.8], [4.44, 7.55, 15.8], [2.66, 1.88, 15.8], [2.66, 6.92, 15.8], [0.89, 4.41, 15.8], [4.44, 9.44, 15.8], [0.0, 10.06, 17.34], [0.0, 5.03, 17.34], [3.55, 2.52, 17.34], [1.77, 7.55, 17.34], [0.0, 1.88, 17.34], [0.0, 6.92, 17.34], [3.55, 4.41, 17.34], [1.77, 9.44, 17.34], [2.67, 10.06, 18.87], [2.67, 5.03, 18.87], [0.89, 2.51, 18.87], [4.44, 7.55, 18.88], [2.66, 1.88, 18.87], [2.67, 6.91, 18.88], [0.9, 4.4, 18.86], [4.45, 9.44, 18.87], [0.02, 10.05, 20.39], [0.02, 5.03, 20.38], [3.56, 2.51, 20.4], [1.79, 7.54, 20.41], [0.01, 1.89, 20.41], [0.01, 6.91, 20.42], [3.57, 4.41, 20.4], [1.8, 9.43, 20.41], [2.71, 10.06, 21.92], [2.69, 5.04, 21.93], [0.9, 2.53, 21.96], [4.46, 7.52, 21.99], [2.66, 1.88, 21.93], [2.68, 6.91, 21.96], [0.94, 4.41, 21.9], [4.46, 9.4, 21.91], [0.05, 10.0, 23.41], [0.03, 5.03, 23.38], [3.61, 2.52, 23.39], [1.77, 7.55, 23.48], [0.06, 1.96, 23.49], [0.01, 6.91, 23.54], [3.61, 4.43, 23.45], [1.85, 9.46, 23.46], [2.85, 0.12, 6.81], [2.47, 15.22, 6.81], [1.08, 12.68, 6.83], [4.24, 17.72, 6.84], [2.64, 11.91, 6.56], [2.68, 16.94, 6.57], [0.9, 14.41, 6.65], [4.42, 19.45, 6.65], [0.02, 20.12, 8.08], [5.3, 15.09, 8.08], [3.54, 12.57, 8.06], [1.78, 17.61, 8.06], [5.3, 11.93, 8.1], [0.02, 16.96, 8.1], [3.55, 14.45, 8.1], [1.77, 19.49, 8.1], [2.67, 20.12, 9.67], [2.65, 15.09, 9.67], [0.88, 12.58, 9.67], [4.44, 17.61, 9.67], [2.66, 11.95, 9.64], [2.66, 16.98, 9.64], [0.87, 14.47, 9.65], [4.45, 19.5, 9.66], [0.0, 20.12, 11.19], [5.32, 15.09, 11.19], [3.55, 12.58, 11.19], [1.78, 17.61, 11.19], [5.32, 11.94, 11.19], [0.0, 16.98, 11.19], [3.55, 14.47, 11.19], [1.78, 19.5, 11.19], [2.66, 20.12, 12.73], [2.66, 15.09, 12.73], [0.89, 12.58, 12.73], [4.44, 17.61, 12.73], [2.66, 11.95, 12.73], [2.66, 16.98, 12.73], [0.89, 14.47, 12.73], [4.44, 19.5, 12.73], [0.0, 20.12, 14.26], [0.0, 15.09, 14.26], [3.55, 12.58, 14.26], [1.77, 17.61, 14.26], [0.0, 11.95, 14.26], [0.0, 16.98, 14.26], [3.55, 14.47, 14.26], [1.77, 19.5, 14.26], [2.66, 20.12, 15.8], [2.66, 15.09, 15.8], [0.89, 12.58, 15.8], [4.44, 17.61, 15.8], [2.66, 11.95, 15.8], [2.66, 16.98, 15.8], [0.89, 14.47, 15.8], [4.44, 19.5, 15.8], [0.0, 20.12, 17.34], [0.0, 15.09, 17.34], [3.55, 12.58, 17.34], [1.77, 17.61, 17.34], [0.0, 11.95, 17.34], [0.0, 16.98, 17.34], [3.55, 14.47, 17.34], [1.77, 19.5, 17.34], [2.65, 20.12, 18.88], [2.66, 15.09, 18.88], [0.89, 12.57, 18.88], [4.42, 17.6, 18.87], [2.67, 11.95, 18.87], [2.65, 16.98, 18.87], [0.88, 14.47, 18.87], [4.42, 19.5, 18.86], [5.29, 0.0, 20.39], [5.31, 15.09, 20.41], [3.56, 12.58, 20.41], [1.73, 17.61, 20.39], [0.02, 11.94, 20.43], [5.29, 16.98, 20.42], [3.54, 14.47, 20.42], [1.74, 19.5, 20.4], [2.59, 20.11, 21.98], [2.66, 15.07, 21.98], [0.9, 12.54, 22.0], [4.37, 17.63, 21.95], [2.68, 11.94, 21.95], [2.62, 16.96, 21.93], [0.89, 14.44, 21.94], [4.35, 19.51, 21.89], [5.28, 0.07, 23.34], [5.29, 15.14, 23.38], [3.63, 12.59, 23.44], [1.63, 17.65, 23.35], [0.04, 11.88, 23.52], [5.21, 17.04, 23.48], [3.54, 14.45, 23.51], [1.65, 19.51, 23.47], [4.09, 16.07, 36.64], [1.48, 15.47, 36.33], [2.81, 18.47, 35.78], [0.13, 17.82, 35.76], [1.31, 16.72, 33.93], [3.98, 16.13, 33.81], [5.24, 19.12, 33.22], [2.58, 18.56, 33.05], [3.78, 17.39, 31.35], [1.09, 16.81, 31.2], [2.38, 19.81, 30.61], [5.03, 19.23, 30.46], [0.88, 18.1, 28.73], [3.53, 17.49, 28.67], [0.85, 15.49, 28.1], [2.12, 19.91, 27.85], [3.31, 18.66, 26.27], [0.67, 18.2, 25.73], [3.53, 16.11, 25.23], [0.89, 15.46, 25.47], [0.1, 11.03, 36.64], [2.81, 10.44, 36.33], [4.14, 13.43, 35.78], [1.46, 12.78, 35.76], [2.64, 11.69, 33.93], [5.31, 11.1, 33.81], [1.25, 14.09, 33.22], [3.91, 13.52, 33.05], [5.11, 12.36, 31.35], [2.42, 11.78, 31.2], [3.72, 14.78, 30.61], [1.03, 14.2, 30.46], [2.26, 13.05, 28.72], [4.91, 12.45, 28.68], [2.24, 10.44, 27.94], [3.5, 14.91, 27.91], [4.83, 13.79, 26.37], [2.22, 13.18, 25.79], [4.84, 11.26, 25.62], [2.3, 10.47, 25.06], [1.43, 6.0, 36.64], [4.14, 5.41, 36.33], [0.15, 8.4, 35.78], [2.79, 7.75, 35.76], [3.97, 6.66, 33.93], [1.32, 6.07, 33.81], [2.58, 9.06, 33.22], [5.24, 8.49, 33.05], [1.11, 7.32, 31.35], [3.76, 6.74, 31.2], [5.05, 9.75, 30.61], [2.36, 9.17, 30.46], [3.59, 8.0, 28.69], [0.92, 7.43, 28.62], [3.5, 5.38, 27.9], [4.89, 9.84, 27.92], [0.87, 8.81, 26.23], [3.59, 8.15, 25.66], [0.65, 6.2, 25.63], [3.19, 5.42, 25.06], [2.76, 0.97, 36.64], [0.15, 0.38, 36.33], [1.48, 3.37, 35.78], [4.12, 2.72, 35.76], [5.31, 1.63, 33.93], [2.65, 1.04, 33.81], [3.91, 4.03, 33.22], [1.25, 3.46, 33.05], [2.44, 2.29, 31.35], [5.09, 1.71, 31.2], [1.05, 4.72, 30.61], [3.7, 4.14, 30.46], [4.87, 2.98, 28.73], [2.2, 2.39, 28.6], [4.8, 0.36, 28.05], [0.84, 4.79, 27.91], [2.01, 3.68, 26.16], [4.72, 3.12, 25.69], [1.83, 1.03, 25.21], [4.42, 0.34, 25.44]], "relaxed_positions_A": [[2.85, 10.19, 6.81], [2.47, 5.15, 6.81], [1.08, 2.62, 6.83], [4.24, 7.65, 6.84], [2.64, 1.85, 6.56], [2.68, 6.88, 6.57], [0.9, 4.35, 6.65], [4.42, 9.38, 6.65], [0.02, 10.05, 8.08], [5.3, 5.02, 8.08], [3.54, 2.51, 8.06], [1.78, 7.54, 8.06], [5.3, 1.87, 8.1], [0.02, 6.9, 8.1], [3.55, 4.39, 8.1], [1.77, 9.42, 8.1], [2.67, 10.06, 9.67], [2.65, 5.03, 9.67], [0.88, 2.52, 9.67], [4.44, 7.55, 9.67], [2.66, 1.89, 9.64], [2.66, 6.92, 9.64], [0.87, 4.41, 9.65], [4.45, 9.44, 9.66], [0.0, 10.06, 11.19], [5.32, 5.03, 11.19], [3.55, 2.51, 11.19], [1.78, 7.54, 11.19], [5.32, 1.88, 11.19], [0.0, 6.91, 11.19], [3.55, 4.41, 11.19], [1.78, 9.44, 11.19], [2.66, 10.06, 12.73], [2.66, 5.03, 12.73], [0.89, 2.52, 12.73], [4.44, 7.55, 12.73], [2.66, 1.88, 12.73], [2.66, 6.92, 12.73], [0.89, 4.41, 12.73], [4.44, 9.44, 12.73], [0.0, 10.06, 14.26], [0.0, 5.03, 14.26], [3.55, 2.52, 14.26], [1.77, 7.55, 14.26], [0.0, 1.88, 14.26], [0.0, 6.92, 14.26], [3.55, 4.41, 14.26], [1.77, 9.44, 14.26], [2.66, 10.06, 15.8], [2.66, 5.03, 15.8], [0.89, 2.52, 15.8], [4.44, 7.55, 15.8], [2.66, 1.88, 15.8], [2.66, 6.92, 15.8], [0.89, 4.41, 15.8], [4.44, 9.44, 15.8], [0.0, 10.06, 17.34], [0.0, 5.03, 17.34], [3.55, 2.52, 17.34], [1.77, 7.55, 17.34], [0.0, 1.88, 17.34], [0.0, 6.92, 17.34], [3.55, 4.41, 17.34], [1.77, 9.44, 17.34], [2.67, 10.06, 18.87], [2.67, 5.03, 18.87], [0.89, 2.52, 18.87], [4.44, 7.55, 18.88], [2.66, 1.89, 18.88], [2.67, 6.91, 18.88], [0.89, 4.41, 18.87], [4.45, 9.44, 18.87], [0.02, 10.06, 20.4], [0.01, 5.04, 20.39], [3.56, 2.51, 20.41], [1.78, 7.54, 20.42], [0.01, 1.89, 20.42], [0.0, 6.91, 20.42], [3.56, 4.41, 20.42], [1.8, 9.43, 20.41], [2.71, 10.06, 21.93], [2.67, 5.04, 21.94], [0.9, 2.55, 21.97], [4.45, 7.52, 21.99], [2.65, 1.88, 21.94], [2.67, 6.91, 21.97], [0.92, 4.42, 21.91], [4.46, 9.4, 21.91], [0.05, 9.98, 23.42], [0.02, 5.02, 23.41], [3.57, 2.5, 23.45], [1.75, 7.56, 23.49], [0.05, 1.96, 23.49], [-0.02, 6.94, 23.55], [3.59, 4.43, 23.47], [1.86, 9.47, 23.48], [2.85, 0.12, 6.81], [2.47, 15.22, 6.81], [1.08, 12.68, 6.83], [4.24, 17.72, 6.84], [2.64, 11.91, 6.56], [2.68, 16.94, 6.57], [0.9, 14.41, 6.65], [4.42, 19.45, 6.65], [0.02, 20.12, 8.08], [5.3, 15.09, 8.08], [3.54, 12.57, 8.06], [1.78, 17.61, 8.06], [5.3, 11.93, 8.1], [0.02, 16.96, 8.1], [3.55, 14.45, 8.1], [1.77, 19.49, 8.1], [2.67, 20.12, 9.67], [2.65, 15.09, 9.67], [0.88, 12.58, 9.67], [4.44, 17.61, 9.67], [2.66, 11.95, 9.64], [2.66, 16.98, 9.64], [0.87, 14.47, 9.65], [4.45, 19.5, 9.66], [0.0, 20.12, 11.19], [5.32, 15.09, 11.19], [3.55, 12.58, 11.19], [1.78, 17.61, 11.19], [5.32, 11.94, 11.19], [0.0, 16.98, 11.19], [3.55, 14.47, 11.19], [1.78, 19.5, 11.19], [2.66, 20.12, 12.73], [2.66, 15.09, 12.73], [0.89, 12.58, 12.73], [4.44, 17.61, 12.73], [2.66, 11.95, 12.73], [2.66, 16.98, 12.73], [0.89, 14.47, 12.73], [4.44, 19.5, 12.73], [0.0, 20.12, 14.26], [0.0, 15.09, 14.26], [3.55, 12.58, 14.26], [1.77, 17.61, 14.26], [0.0, 11.95, 14.26], [0.0, 16.98, 14.26], [3.55, 14.47, 14.26], [1.77, 19.5, 14.26], [2.66, 20.12, 15.8], [2.66, 15.09, 15.8], [0.89, 12.58, 15.8], [4.44, 17.61, 15.8], [2.66, 11.95, 15.8], [2.66, 16.98, 15.8], [0.89, 14.47, 15.8], [4.44, 19.5, 15.8], [0.0, 20.12, 17.34], [0.0, 15.09, 17.34], [3.55, 12.58, 17.34], [1.77, 17.61, 17.34], [0.0, 11.95, 17.34], [0.0, 16.98, 17.34], [3.55, 14.47, 17.34], [1.77, 19.5, 17.34], [2.65, 20.12, 18.88], [2.66, 15.09, 18.88], [0.89, 12.57, 18.88], [4.42, 17.61, 18.87], [2.67, 11.94, 18.88], [2.65, 16.98, 18.87], [0.88, 14.47, 18.88], [4.42, 19.5, 18.86], [5.3, 0.01, 20.39], [5.31, 15.09, 20.41], [3.56, 12.58, 20.41], [1.73, 17.61, 20.4], [0.02, 11.94, 20.43], [5.29, 16.98, 20.42], [3.54, 14.46, 20.42], [1.74, 19.5, 20.41], [2.6, 20.11, 21.98], [2.66, 15.07, 21.98], [0.9, 12.53, 22.0], [4.37, 17.63, 21.96], [2.69, 11.94, 21.96], [2.62, 16.96, 21.93], [0.89, 14.43, 21.95], [4.35, 19.51, 21.91], [5.29, 0.07, 23.35], [5.29, 15.14, 23.39], [3.64, 12.59, 23.46], [1.65, 17.62, 23.39], [0.04, 11.87, 23.52], [5.2, 17.02, 23.48], [3.54, 14.45, 23.51], [1.66, 19.49, 23.48], [4.1, 16.06, 36.68], [1.49, 15.47, 36.37], [2.82, 18.46, 35.83], [0.14, 17.81, 35.8], [1.32, 16.72, 33.98], [3.99, 16.13, 33.85], [5.25, 19.12, 33.27], [2.58, 18.55, 33.1], [3.78, 17.39, 31.4], [1.1, 16.81, 31.25], [2.39, 19.81, 30.66], [5.03, 19.23, 30.51], [0.89, 18.09, 28.77], [3.54, 17.5, 28.71], [0.88, 15.46, 28.12], [2.14, 19.9, 27.87], [3.33, 18.68, 26.27], [0.72, 18.22, 25.76], [3.55, 16.09, 25.23], [0.92, 15.49, 25.48], [0.11, 11.03, 36.68], [2.82, 10.44, 36.37], [4.15, 13.43, 35.83], [1.47, 12.78, 35.8], [2.65, 11.69, 33.98], [5.32, 11.1, 33.85], [1.26, 14.09, 33.27], [3.92, 13.52, 33.1], [5.11, 12.35, 31.4], [2.43, 11.77, 31.25], [3.72, 14.78, 30.66], [1.04, 14.2, 30.51], [2.27, 13.03, 28.75], [4.92, 12.46, 28.71], [2.27, 10.42, 27.94], [3.53, 14.9, 27.93], [4.86, 13.81, 26.38], [2.24, 13.19, 25.83], [4.86, 11.27, 25.64], [2.29, 10.52, 25.08], [1.44, 6.0, 36.68], [4.15, 5.41, 36.37], [0.16, 8.4, 35.83], [2.8, 7.75, 35.8], [3.98, 6.66, 33.98], [1.32, 6.06, 33.85], [2.59, 9.06, 33.27], [5.25, 8.49, 33.1], [1.12, 7.32, 31.4], [3.76, 6.74, 31.25], [5.05, 9.75, 30.66], [2.37, 9.17, 30.51], [3.61, 7.98, 28.72], [0.96, 7.43, 28.67], [3.55, 5.35, 27.91], [4.92, 9.82, 27.93], [0.9, 8.79, 26.24], [3.65, 8.19, 25.57], [0.69, 6.18, 25.65], [3.23, 5.43, 25.09], [2.77, 0.97, 36.68], [0.16, 0.38, 36.37], [1.49, 3.37, 35.83], [4.13, 2.72, 35.8], [5.31, 1.62, 33.98], [2.66, 1.03, 33.85], [3.92, 4.03, 33.27], [1.25, 3.46, 33.1], [2.45, 2.29, 31.4], [5.09, 1.71, 31.25], [1.06, 4.71, 30.66], [3.7, 4.14, 30.51], [4.9, 2.97, 28.77], [2.24, 2.4, 28.65], [4.83, 0.34, 28.06], [0.88, 4.78, 27.91], [2.05, 3.66, 26.17], [4.78, 3.15, 25.71], [1.84, 0.99, 25.24], [4.43, 0.39, 25.46]], "largest_force_eV_per_A": 0.025}, "run_times": ["structure search with the learned potential PET-MAD and D3 (272 atoms): 855 s on 16 vCPUs (AMD EPYC).", "r²SCAN+rVV10 potentials and edges of a bulk crystal in our DFT code (8 atoms): 9 s on 16 vCPUs (AMD EPYC).", "HSE06 band edges of a bulk crystal in our DFT code (8 atoms): 6 s on 16 vCPUs (AMD EPYC).", "r²SCAN+rVV10 relaxation of a slab in our DFT code, 3 runs (80 to 272 atoms): 142 to 1,198 s each on 16 vCPUs (Intel Xeon).", "r²SCAN+rVV10 single point of a slab in our DFT code, 3 runs (80 to 272 atoms): 110 to 601 s each on 16 vCPUs (Intel Xeon)."]}